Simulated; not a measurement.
{"property": "cleavage with guests", "host": "C", "host_structure": "diamond-cubic", "plane": "(1 1 1)", "guest": "H between sites", "coverage": "2.28 per nm², which is 1 in 8 of the plane's own cells", "series": ["The cleavage of diamond-cubic C on (1 1 1), with guests between sites, 1 in 8 cells", "The cleavage of diamond-cubic C on (1 1 1), with H between sites"], "definition": "The guests lie in an ordered sheet at the cut. The work of separation is the energy to part the crystal at a cut, per unit area, and so is the sum of the two new faces' energies. The rigid one moves the two sides apart with no atom relaxed, and the traction is its slope with the opening. The relaxed work's change for each guest is the guest's energy on the new face less that in the crystal, which is the segregation energy in Rice and Wang's theory of embrittlement. A negative one weakens the crystal. The number of guests is fixed, as in a fast fracture, and every cell is neutral. The relaxed work takes them from their lowest form in the crystal to their lowest on a face, and the rigid one parts the crystal as it has relaxed around them. The rigid values are those of one cut. The cut one layer further along, or one that leaves the guests on the other half, can be weaker. Other defects of the same atoms in the crystal, such as a guest on a host atom's site, with that atom pushed out, weren't searched, and may be lower. The z axis is the plane's normal, so a slab's upper face is (1 1 1).", "method": "r²SCAN in VASP 6.6.1 (a patched build), on 80 sites that are 10.3 Å thick, in a cell of 6.66 × 6.66 Å at 82°, with about 12.5 Å of vacuum once they're apart. The learned potential PET-MAD ranked the plane's cuts, of which r²SCAN's lowest was taken, and searched the clean faces for a reconstruction in this cell. It then relaxed the guest from a grid over the faces and from just under them, and from the crystal's empty spheres and bonds near the cut, in 236 relaxations. r²SCAN relaxed the lowest forms, and every value and structure here is DFT's. In the crystal the plane's lattice and the cell's lean were held, and its height relaxed on the coarser mesh, so the traction at no opening isn't quite zero. Moments were tried with the guest in the crystal. Proposed forms in which a layer peels off, or a whole dense plane of a clean face slides onto other sites, were left out, since in a metastable crystal they begin another phase. The slab's middle, with 16 of its atoms, was held as in the crystal. The rest was relaxed on 8 k-points, and the energy is on 25 k-points, with Gaussian smearing of 0.1 eV and, where its faces differ, a dipole correction. A relaxation had that only if the slab has a gap and its two vacuum levels differ by over 1 eV. The closed cell has the same points in the plane, and its cut was opened by lengthening its third vector, with fewer points along that as it opens. All values are from plane waves to 600 eV and the PAW datasets C_GW_new and H_GW. Stresses were corrected for the basis's Pulay stress. Moments, parallel on each face, were tried on the atoms that lose bonds, in the rigid cut and in any low slab with a gap under 0.6 eV. A magnetic state is given if it's over 4 meV lower, so where moments are just setting in, a traction can be too high by a few per cent of the peak. PBEsol and r²SCAN+rVV10 repeated the key energies, and the traction at r²SCAN's peak, as single points on its structures, strained to their own lattices, but for r²SCAN+rVV10, which is on r²SCAN's. HSE06 repeated the relaxed work on the unstrained structures and 8 k-points, with r²SCAN's change to the finer mesh added. The other functionals had the starting moments of r²SCAN's magnetic states, and tried no others. Bader's charges are from critic2. Neighbours are listed out to 1.88 Å, or to 1.22 times the nearest one's distance if that is more, and gaps are those on the k-mesh. There is no spin–orbit coupling, zero-point motion or temperature.", "known_errors": "Values of this sort haven't been checked against measurements. In a few tests, a finer k-mesh, a thicker slab or single points in a second code, our DFT code, moved a guest's change in the relaxed work by about 0.01 eV, or under 1% of its cell's work. A harder search of 9 random cases moved none by over 0.01 eV. Those forms are included, but a face, or a guest on a site, may have a lower one too. The changes in the rigid work and the traction depend far more on the guest's form, and on how it lies to the cut: with N in AlN, two equally low forms give the first as 0.0 and −1.0 eV. ", "doubts": ["Some of these results are doubtful; see the notes after them."], "change_in_the_relaxed_work_eV_per_guest": {"r2SCAN": -5.24, "PBEsol": -5.04, "r2SCAN+rVV10": -5.26, "HSE06": -5.57}, "agreement_on_that_change": "The methods agree on the sign. They span 0.53 eV, or 10% of their mean size.", "change_in_the_relaxed_work_percent": {"r2SCAN": -24.8, "PBEsol": -24.0, "r2SCAN+rVV10": -22.7, "HSE06": -24.7}, "change_in_the_rigid_work_eV_per_guest": {"r2SCAN": -4.99, "PBEsol": -5.32, "r2SCAN+rVV10": -5.02}, "change_in_the_peak_traction_percent": {"r2SCAN": -15.5, "PBEsol": -14.9, "r2SCAN+rVV10": -15.1}, "agreement_on_the_traction's_change": "The methods agree on the sign. They span 0.6 percentage points, or 4% of their mean size.", "relaxed_work_of_separation_J_per_m2": {"with_guests": {"r2SCAN": 5.8, "PBEsol": 5.85, "r2SCAN+rVV10": 6.54, "HSE06": 6.19}, "clean": {"r2SCAN": 7.72, "PBEsol": 7.69, "r2SCAN+rVV10": 8.46, "HSE06": 8.22}}, "peak_traction_GPa": {"with_guests": {"r2SCAN": 90.3, "PBEsol": 90.5, "r2SCAN+rVV10": 91.8}, "clean": {"r2SCAN": 106.9, "PBEsol": 106.3, "r2SCAN+rVV10": 108.1}}, "cut": {"bonds_broken_in_the_cell": "8 C–C of 1.54 Å", "outermost_atoms": "8 C on both faces", "gap_between_its_atomic_planes_ang": 1.54}, "perfect_crystal_r2SCAN": {"space_group": "Fd-3m (227)", "conventional_cell_to_which_the_indices_refer": {"a_ang": 3.558}, "gap_eV": 4.36, "atoms": [{"element": "C", "neighbours_ang": "4 C at 1.541", "bader_charge_e": 0.0}]}, "guest_in_the_crystal_r2SCAN": {"distance_from_the_cut's_middle_ang": 0.0, "neighbours_ang": "2 C at 1.137", "bader_charge_e": 0.11, "moment_muB": 0.04, "expansion_along_the_normal_ang": 0.11, "gap_eV": 1.51, "starts_on_the_coarser_mesh": [{"start": "one of the search's", "energy_eV": 0.38, "distance_from_the_cut's_middle_ang": 0.0, "neighbours_ang": "2 C at 1.139"}, {"start": "one of the search's", "energy_eV": 0.38, "distance_from_the_cut's_middle_ang": 0.0, "neighbours_ang": "2 C at 1.139"}, {"start": "a trial of moments on every atom", "ended": "as the one given"}, {"start": "a trial of moments on every atom", "energy_eV": 0.0}, {"start": "the largest empty sphere, with a moment", "energy_eV": 1.6, "distance_from_the_cut's_middle_ang": 0.25, "neighbours_ang": "4 C at 1.552, 6 C at 1.809", "moment_muB": 0.34}, {"start": "a shake of the best", "energy_eV": 0.0}], "structure": {"cell_ang": [[5.032, -4.358, 0.0], [5.032, 4.358, 0.0], [0.0, 1.453, 10.378]], "atoms_ang": ["C -0.024 -0.007 0.786", "C 1.241 0.728 1.299", "C 1.242 0.729 2.861", "C 2.494 1.452 3.394", "C 2.496 1.452 4.933", "C 3.759 2.178 5.441", "C 3.759 2.174 6.980", "C 5.041 2.895 7.471", "C 5.029 2.902 8.999", "C 6.264 3.637 9.589", "C 1.253 2.179 0.785", "C 2.488 2.914 1.375", "C 2.477 2.922 2.904", "C 3.759 3.642 3.394", "C 3.759 3.638 4.933", "C 5.021 4.365 5.441", "C 5.023 4.365 6.980", "C 6.275 5.088 7.513", "C 6.277 5.089 9.075", "C 7.541 5.824 9.589", "C 2.503 0.015 0.784", "C 3.759 0.716 1.374", "C 3.759 0.702 2.901", "C 5.023 1.452 3.394", "C 5.021 1.452 4.933", "C 6.284 2.179 5.439", "C 6.287 2.176 6.977", "C 7.534 2.908 7.515", "C 7.531 2.904 9.078", "C 8.791 3.633 9.597", "C 3.759 2.182 1.136", "C 5.029 2.914 1.375", "C 5.041 2.922 2.904", "C 6.287 3.641 3.397", "C 6.284 3.638 4.935", "C 7.535 4.360 5.456", "C 7.534 4.361 7.004", "C 8.791 5.086 7.519", "C 8.791 5.089 9.076", "C 10.041 5.824 9.589", "C 5.015 0.015 0.784", "C 6.277 0.728 1.299", "C 6.275 0.729 2.861", "C 7.534 1.456 3.370", "C 7.535 1.457 4.918", "C 8.791 2.187 5.439", "C 8.791 2.193 6.979", "C 10.048 2.908 7.515", "C 10.051 2.904 9.078", "C 11.318 3.637 9.589", "C 6.264 2.179 0.785", "C 7.531 2.912 1.296", "C 7.534 2.909 2.859", "C 8.791 3.623 3.395", "C 8.791 3.630 4.936", "C 10.047 4.360 5.456", "C 10.048 4.361 7.004", "C 11.307 5.088 7.513", "C 11.305 5.089 9.075", "C 12.567 5.801 9.591", "C 7.541 -0.007 0.786", "C 8.791 0.728 1.298", "C 8.791 0.730 2.855", "C 10.048 1.456 3.370", "C 10.047 1.457 4.918", "C 11.298 2.179 5.439", "C 11.295 2.176 6.977", "C 12.541 2.895 7.471", "C 12.553 2.902 8.999", "C 13.823 3.635 9.239", "C 8.791 2.183 0.777", "C 10.051 2.912 1.296", "C 10.048 2.909 2.859", "C 11.295 3.641 3.397", "C 11.298 3.638 4.935", "C 12.561 4.365 5.441", "C 12.559 4.365 6.980", "C 13.823 5.115 7.473", "C 13.823 5.101 9.001", "C 15.080 5.801 9.591", "H 13.823 2.182 -0.002"]}}, "guest_on_a_face_r2SCAN": {"face": "upper", "height_over_the_host's_outermost_atom_ang": 1.04, "neighbours_ang": "1 C at 1.098", "bader_charge_e": 0.03, "moment_muB": 0.02, "slab_gap_eV": 0.51, "ionisation_energy_of_the_highest_filled_level_which_may_be_a_surface_state_eV": {"upper_face": 4.6, "lower_face": 5.05}, "moment_muB_per_cell": 1.0, "starts_on_the_coarser_mesh": [{"start": "one of the search's", "ended": "as the one given"}, {"start": "one of the search's", "energy_eV": 0.64, "face": "upper", "height_over_the_host's_outermost_atom_ang": 0.92, "neighbours_ang": "1 C at 1.095", "moment_muB": 0.0}, {"start": "a shake of the best", "energy_eV": 0.0}], "structure": {"cell_ang": [[5.032, -4.358, 0.0], [5.032, 4.358, 0.0], [0.0, 0.0, 21.2]], "atoms_ang": ["C 0.000 -0.688 6.053", "C 1.258 0.009 6.059", "C 1.258 0.798 8.307", "C 2.516 1.455 8.877", "C 2.516 1.453 10.359", "C 3.774 2.179 10.873", "C 3.774 2.182 12.513", "C 5.031 2.958 12.953", "C 5.036 3.499 14.479", "C 6.291 4.427 14.466", "C 1.258 1.383 6.766", "C 2.516 2.298 6.757", "C 2.516 2.848 8.279", "C 3.774 3.628 8.719", "C 3.774 3.632 10.359", "C 5.032 4.358 10.873", "C 5.031 4.354 12.356", "C 6.288 5.013 12.926", "C 6.282 5.813 15.185", "C 7.498 6.508 15.212", "C 2.516 -0.688 6.053", "C 3.774 0.010 6.059", "C 3.774 0.798 8.307", "C 5.032 1.455 8.877", "C 5.032 1.453 10.359", "C 6.291 2.179 10.873", "C 6.291 2.183 12.512", "C 7.548 2.966 12.949", "C 7.553 3.519 14.462", "C 8.807 4.450 14.431", "C 3.774 1.383 6.766", "C 5.033 2.298 6.757", "C 5.032 2.848 8.279", "C 6.290 3.628 8.719", "C 6.291 3.632 10.359", "C 7.549 4.358 10.873", "C 7.548 4.359 12.351", "C 8.807 5.022 12.929", "C 8.807 5.705 15.380", "C 10.115 6.508 15.212", "C 5.032 -0.688 6.053", "C 6.291 0.009 6.059", "C 6.290 0.798 8.307", "C 7.549 1.455 8.877", "C 7.549 1.453 10.359", "C 8.807 2.179 10.873", "C 8.807 2.184 12.512", "C 10.065 2.966 12.949", "C 10.060 3.519 14.462", "C 11.322 4.427 14.466", "C 6.291 1.383 6.766", "C 7.549 2.298 6.757", "C 7.549 2.848 8.279", "C 8.807 3.628 8.719", "C 8.807 3.632 10.359", "C 10.065 4.358 10.873", "C 10.066 4.359 12.351", "C 11.326 5.013 12.926", "C 11.331 5.813 15.185", "C 12.599 6.509 15.167", "C 7.549 -0.688 6.053", "C 8.807 0.010 6.059", "C 8.807 0.798 8.307", "C 10.065 1.455 8.877", "C 10.065 1.453 10.359", "C 11.323 2.179 10.873", "C 11.322 2.183 12.512", "C 12.583 2.958 12.953", "C 12.578 3.499 14.479", "C 13.839 4.420 14.473", "C 8.807 1.383 6.766", "C 10.065 2.298 6.757", "C 10.065 2.848 8.279", "C 11.323 3.628 8.719", "C 11.323 3.632 10.359", "C 12.581 4.358 10.873", "C 12.582 4.354 12.356", "C 13.839 5.009 12.928", "C 13.839 5.807 15.168", "C 15.079 6.509 15.167", "H 3.774 0.982 16.416"]}}, "clean_slab_r2SCAN": {"slab_gap_eV": 0.41, "ionisation_energy_of_the_highest_filled_level_which_may_be_a_surface_state_eV": 5.01, "moment_muB_per_cell": 0.0, "largest_move_from_the_crystal's_sites_ang": 1.01, "gain_over_the_plane's_own_cell_by_reconstructing_J_per_m2": 2.14}, "rigid_opening_with_guests_r2SCAN": {"columns": ["opening_ang", "energy_J_per_m2", "traction_GPa", "gap_eV", "largest_moment_muB"], "rows": ["0 | 0.0 | -0.06 | 1.51 | 0.33", "0.25 | 1.238 | 79.6 | 1.64 | 0.4", "0.45 | 2.974 | 90.3 | 1.82 | 0.44", "0.65 | 4.744 | 85.6 | 1.89 | 0.47", "0.9 | 6.73 | 73.1 | 1.42 | 0.48", "1.4 | 8.727 | 18.9 | 1.62 | 0.52", "2.2 | 9.422 | 3.57 | 1.32 | 0.53", "apart | 9.597 | – | 1.36 | 0.54"]}, "rigid_opening_clean_r2SCAN": {"columns": ["opening_ang", "energy_J_per_m2", "traction_GPa", "gap_eV", "largest_moment_muB"], "rows": ["0 | 0.0 | -0.04 | 4.44 | –", "0.25 | 1.452 | 93.6 | 4.04 | –", "0.45 | 3.501 | 106.9 | 3.36 | –", "0.65 | 5.601 | 101.8 | 2.48 | –", "0.9 | 7.967 | 87.2 | 1.62 | –", "1.4 | 10.406 | 22.8 | 1.99 | 0.47", "2.2 | 11.224 | 4.06 | 1.82 | 0.53", "apart | 11.42 | – | 1.89 | 0.54"]}, "notes_on_the_results": {"doubts": ["From either of two starts, a single point for PBEsol's value kept under half the moments of the state that it repeats, so it may be another magnetic state's.", "The clean slab's relaxation reaches its held middle, whose bonds changed by up to 6.5% and whose forces reach 1.4 eV/Å. So a thicker slab may give a lower work."]}, "run_times": ["r²SCAN relaxation of the crystal, in VASP (2 atoms): 60 s on 16 vCPUs (AMD EPYC).", "a search of cuts and their faces on the learned potential PET-MAD (10 atoms): 128 s on 16 vCPUs (AMD EPYC).", "r²SCAN relaxation of a slab, in VASP, 2 runs (10 atoms): 119 to 146 s each on 16 vCPUs (AMD EPYC).", "r²SCAN relaxation of a slab, from a shake, in VASP (10 atoms): 486 s on 16 vCPUs (AMD EPYC).", "a search of faces in a wider cell on the learned potential PET-MAD (80 atoms): 1,198 s on 16 vCPUs (AMD EPYC).", "r²SCAN relaxation of a slab, in VASP, 8 runs (80 to 81 atoms): 694 to 7,866 s each on 32 vCPUs (AMD EPYC, Intel Xeon).", "r²SCAN relaxation of a slab, from a shake, in VASP, 2 runs (80 to 81 atoms): 6,012 to 6,286 s each on 32 vCPUs (AMD EPYC, Intel Xeon).", "a search of a guest's sites on the learned potential PET-MAD (80 atoms): 757 s on 16 vCPUs (AMD EPYC).", "r²SCAN single point of the closed cell, in VASP, 5 runs (80 to 81 atoms): 58 to 1,365 s each on 32 vCPUs (AMD EPYC).", "r²SCAN single point of a slab, in VASP, 8 runs (80 to 81 atoms): 490 to 2,596 s each on 32 vCPUs (AMD EPYC, Intel Xeon).", "r²SCAN single point of a partly opened cut, in VASP, 16 runs (80 to 81 atoms): 275 to 3,895 s each on 32 vCPUs (AMD EPYC, Intel Xeon).", "PBEsol relaxation of the crystal, in VASP (2 atoms): 18 s on 16 vCPUs (AMD EPYC).", "PBEsol single point of the closed cell, in VASP, 2 runs (80 to 81 atoms): 343 to 648 s each on 32 vCPUs (AMD EPYC).", "PBEsol single point of a slab, in VASP, 6 runs (80 to 81 atoms): 988 to 2,475 s each on 32 vCPUs (AMD EPYC, Intel Xeon).", "PBEsol single point of a partly opened cut, in VASP, 2 runs (80 to 81 atoms): 351 to 1,024 s each on 32 vCPUs (AMD EPYC).", "r²SCAN+rVV10 single point of the closed cell, in VASP, 2 runs (80 to 81 atoms): 234 to 1,079 s each on 32 vCPUs (AMD EPYC, Intel Xeon).", "r²SCAN+rVV10 single point of a slab, in VASP, 5 runs (80 to 81 atoms): 1,458 to 2,275 s each on 32 vCPUs (AMD EPYC, Intel Xeon).", "r²SCAN+rVV10 single point of a partly opened cut, in VASP, 2 runs (80 to 81 atoms): 440 to 1,190 s each on 32 vCPUs (AMD EPYC, Intel Xeon).", "HSE06 single point of the closed cell, in VASP, 2 runs (80 to 81 atoms): 1,460 to 4,655 s each on 32 vCPUs (AMD EPYC, Intel Xeon).", "HSE06 single point of a slab, in VASP, 2 runs (80 to 81 atoms): 7,613 to 13,634 s each on 32 vCPUs (AMD EPYC).", "a search of a guest's sites under the faces on the learned potential PET-MAD, 2 runs (80 atoms): 93 to 105 s each on 16 vCPUs (AMD EPYC).", "a search of a guest's sites in the crystal on the learned potential PET-MAD (80 atoms): 391 s on 16 vCPUs (AMD EPYC).", "r²SCAN relaxation of the crystal with its guest, in VASP, 6 runs (81 atoms): 982 to 2,703 s each on 32 vCPUs (AMD EPYC, Intel Xeon).", "r²SCAN relaxation of the crystal with its guest, from a shake, in VASP (81 atoms): 6,238 s on 32 vCPUs (AMD EPYC)."]}